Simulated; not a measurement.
{"formula": "Tl12PoS5", "space_group": "C2/m", "property": "orbital make-up of the electronic states", "method": {"name": "r²SCAN+rVV10, with Löwdin's projections of the states", "program": "our DFT code", "known_error": "In our tests on 61 crystals, our DFT code and VASP agreed within 0.05 eV on a centre and 1 point on a share nine times in ten, but another choice of orbitals often changes a share by 10 to 60% of itself, and typically moves a centre by 0.1 eV, or by 0.3 for an early metal's d and 0.7 for a metal's p."}, "notes": ["Our DFT code projects the states on free atoms' orbitals, made orthogonal by Löwdin's method, and our own script averages over energy, so counts and shares are approximate.", "A shell's centre is the mean energy of the middle 80% of its filled states, over all its element's atoms, and its marks are the means around their 10% and 90% points. Its count includes its share of the bonds, so a formally empty shell has one too.", "Energies are from the Fermi level, and states are counted down to −17 eV. A shell may have gaps between its marks, so its centre is a mean and needn't be a level. Weight in a distant band can pull a mark far out, and the centre too.", "Densities of states are of both spins, and are converged to about 5%, except beside narrow peaks and in dips. Those at the Fermi level are averaged over about 0.1 eV, so beside a steep edge they take in its tail.", "The rest of the states lies in shells that aren't named, such as most elements' outer s, or in no orbital, as between the atoms.", "These states are calculated without spin–orbit coupling, which would split Po 6p and Tl 6p.", "The remaining notes are on the crystal's structure and ground state.", "Nearly all the compounds of Po from which the hull is built are copies of like elements' compounds, so a missing competing phase is likelier than usual."], "structure": {"cell": {"a": 7.271, "b": 12.611, "c": 12.489, "beta": 101.13}, "sites": [["Tl", "4i", 0.1215, 0, 0.3617], ["Tl", "4i", 0.3227, 0, 0.8551], ["Tl", "8j", 0.1227, 0.333, 0.3692], ["Tl", "8j", 0.233, 0.1856, 0.1443], ["Po", "2a", 0, 0, 0], ["S", "2d", 0, 0.5, 0.5], ["S", "4g", 0, 0.3342, 0], ["S", "4h", 0, 0.1628, 0.5]], "relaxed_in": "r²SCAN+rVV10", "starting_structure": "a guess, made by putting other elements into another crystal's structure, with its cell estimated from like compounds, by learned potentials and a fit to DFT's volumes"}, "values": {"filled_shells": {"Tl 6s": {"electrons_per_atom": 1.7, "centre_eV": -5.59, "lower_mark_eV": -7.4, "upper_mark_eV": -1.7}, "Tl 6p": {"electrons_per_atom": 1.1, "centre_eV": null, "lower_mark_eV": null, "upper_mark_eV": -1.6}, "Po 6p": {"electrons_per_atom": 4.2, "centre_eV": -2.41, "lower_mark_eV": -6.2, "upper_mark_eV": -1.1}, "S 3p": {"electrons_per_atom": 4.6, "centre_eV": -3.06, "lower_mark_eV": -6.5, "upper_mark_eV": -1.5}}, "states_at_the_fermi_level_per_eV_per_atom": 0.045, "mean_states_per_eV_per_atom_in_ranges_from_the_fermi_level": {"−1.5 to 0 eV": 0.22, "−0.3 to 0 eV": 0.033, "0 to 0.3 eV": 0.061, "0 to 1.5 eV": 0.33}, "shares_at_the_fermi_level_percent": {"Tl 6p": 52, "S 3p": 18, "Tl 6s": 16, "Po 6p": 4, "the rest": 9}, "states_at_the_fermi_level_per_eV_per_atom_of_its_element": {"Tl 6s": 0.011, "Tl 6p": 0.035, "Po 6p": 0.029, "S 3p": 0.029}}, "ground_state": {"method": "r²SCAN+rVV10", "program": "our DFT code", "energy_above_hull_meV_per_atom": 34, "magnetic_order": "none"}, "notes_on_the_results": {"notes": ["Part of Tl 6p lies far down, among the s bands, which pull its lower mark down to −12.5 eV, and can pull its centre too, which comes out at −4.43 eV, so neither is given as a value.", "Within 1.5 eV of the Fermi level the density of states, per eV and atom and averaged over about 0.1 eV, is highest (0.67) at the lower end of that range. Within 1.5 eV of the Fermi level it is lowest (0.031) at −0.15 eV."]}, "run_times": {"this_property": ["Our DFT code, r²SCAN+rVV10 single point with density of states (18 atoms, 108 k-points, 726-point k-mesh for the density of states): 1.9 min on 16 vCPUs (Intel Xeon)."]}}